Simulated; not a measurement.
{"property": "ideal shear strength", "host": "ZnSe", "host_structure": "zinc-blende", "load": "shear on (1 1 1) along [-1 -1 2]", "series": ["Ideal strengths of zinc-blende ZnSe", "The ideal strength of zinc-blende crystals in shear on (1 1 1) along [-1 -1 2]"], "definition": "The crystal's (1 1 1) planes, whose normal is z, are sheared evenly towards [-1 -1 2], which is x, with its atoms and the other five stresses relaxed. The ideal strength is the first peak of the true stress against the engineering strain, along a path that keeps the cell's periodicity and the symmetry that the load leaves. It is an upper bound for a crystal with no defects, and real ones usually fail far below it.", "method": "r²SCAN, PBEsol and RPBE each relaxed the crystal and followed its own path, in VASP 6.6.1 (a patched build), in a cell of 2 atoms with 5,832 k-points and Gaussian smearing of 0.1 eV. All values are from plane waves to 600 eV and the PAW datasets Zn_GW and Se_GW. Stresses were corrected for the basis's Pulay stress. An optimiser of ours relaxed whatever the load's symmetry leaves free, until what was left should change the stress by about 1% or 0.02 GPa, though a point, even the peak, can be some 6% high where the crystal is about to give way. The highest point was then nudged, within that symmetry, and relaxed again more tightly. A fall of under 2% or 0.03 GPa isn't counted as a peak. The peak is the highest calculated point, so its strain can be off by half a step, and its stress can be about 2% low. HSE06 is a single point at r²SCAN's peak, on 125 k-points. Its stress is the slope of its energy along that path, with r²SCAN's change to the finer mesh added, so it only estimates its own peak. The runs had no spin. r²SCAN's path was tested near its highest stress, and further back if it was unstable there. The test took the phonons by finite displacements (Phonopy), at the 16 wavevectors of a supercell of 32 atoms with 64 k-points, and long waves in every direction from the elastic constants under that stress. It misses instabilities at other wavevectors, and any that has healed by that strain. Wavevectors are in the conventional cell's reciprocal vectors. Gaps are those on the k-mesh. There is no spin–orbit coupling, zero-point motion or temperature.", "known_errors": "On the cases calculated so far, the main method missed its check against published measurements, most of them taken from abstracts or at second hand: a crystal's lowest limit in shear differed from the stress at an indenter's first pop-in by 38% (1.9 GPa) at the median of 22 crystals, and was the higher in 12, and the order was right in 83% of the pairs whose measurements differ by over 30%. In a sample of cases, a finer k-mesh with less smearing moved most peaks by under 1%, but several metals' by up to 7%. Where a curve pauses, the mesh can also decide whether that pause counts as the first peak, and so change the value severalfold. Single points in a second code, our DFT code, on the same structures gave most peak stresses within 2%, and all over 1 GPa within 6%. Where PBEsol's peak was estimated in the same way as HSE06's, as a test, it missed that functional's own by 1% at the median, but by over 10% in a few cases.", "peak_stress_GPa": {"r2SCAN": 8.44, "PBEsol": 8.21, "RPBE": 6.43, "HSE06": 8.21}, "agreement": "The methods span 2.01 GPa, or 26% of their mean size.", "strain_at_the_peak_percent": {"r2SCAN": 33.8, "PBEsol": 35.0, "RPBE": 30.1}, "how_the_path_ends": {"r2SCAN, PBEsol and RPBE": "The stress passes through a smooth peak."}, "earlier_instability": "In r²SCAN the path becomes unstable at about 28.8% strain and 7.86 GPa, which is 93% of its highest stress, by a long elastic wave that runs along about (-0.4, 0, 0.9) in x, y and z and moves the atoms along (0, 1, 0). Beyond that the crystal would leave this path. It may fail there, or turn into a less symmetric form that carries more, which wasn't followed.", "peak_stress_over_modulus_under_this_load_r2SCAN": 0.366, "unstrained_crystal": {"space_group": "F-43m (216)", "conventional_cell_to_which_the_indices_refer": {"r2SCAN": {"a_ang": 5.668}, "PBEsol": {"a_ang": 5.637}, "RPBE": {"a_ang": 5.811}}, "modulus_under_this_load_from_the_elastic_constants_r2SCAN_GPa": 23.1, "the_same_from_a_parabola_through_the_path's_first_three_points_r2SCAN_GPa": 23.2, "structure_r2SCAN": {"cell_ang": [[1.157, -2.004, 3.272], [1.157, 2.004, 3.272], [-2.314, 0.0, 3.272]], "atoms_ang": ["Zn 0.000 0.000 0.000", "Se 0.000 0.000 2.454"]}}, "path_r2SCAN": {"columns": ["strain_percent", "stress_GPa", "energy_meV_per_atom", "volume_change_percent", "strain_along_z_percent", "the_Zn–Se_bond_that_stretches_most_ang", "gap_eV"], "rows": ["0.0 | 0.0 | 0.0 | 0.0 | 0.0 | 2.454 | 1.85", "1.4 | 0.33 | 0.3 | 0.0 | 0.0 | 2.454 | 1.82", "3.5 | 0.84 | 2.1 | 0.0 | 0.0 | 2.456 | 1.77", "7.0 | 1.77 | 8.5 | -0.1 | 0.1 | 2.459 | 1.68", "10.5 | 2.77 | 19.7 | -0.2 | 0.2 | 2.466 | 1.57", "14.0 | 3.82 | 36.0 | -0.4 | 0.4 | 2.476 | 1.45", "17.5 | 4.9 | 57.6 | -0.5 | 0.7 | 2.49 | 1.34", "21.0 | 5.94 | 84.7 | -0.7 | 1.1 | 2.511 | 1.23", "24.5 | 6.91 | 117.1 | -0.8 | 1.7 | 2.537 | 1.13", "28.0 | 7.73 | 154.2 | -0.9 | 2.3 | 2.571 | 1.02", "31.5 | 8.29 | 194.9 | -0.8 | 3.1 | 2.627 | 0.8", "33.8 | 8.44 | 222.1 | -0.5 | 3.8 | 2.676 | 0.69", "35.0 | 8.42 | 237.2 | -0.2 | 4.3 | 2.708 | 0.64", "36.8 | 8.15 | 257.7 | 0.4 | 5.1 | 2.771 | 0.61", "38.5 | 6.48 | 274.3 | 3.8 | 7.6 | 2.959 | 0.86"]}, "tests_of_stability_r2SCAN": {"columns": ["strain_percent", "lowest_phonon", "stiffness_of_the_softest_long_wave_GPa"], "rows": ["21.0 | 1.46 THz at q = (0.5, 0.5, 0) | 4.6", "28.0 | 1.23 THz at q = (0.5, 0.5, 0) | 0.4", "31.5 | 1.09 THz at q = (0.5, 0.5, 0) | -1.6"]}, "path_PBEsol_strain_percent_and_stress_GPa": "0.0 0.0; 1.4 0.31; 3.5 0.81; 7.0 1.69; 10.5 2.65; 14.0 3.64; 17.5 4.66; 21.0 5.65; 24.5 6.56; 28.0 7.36; 31.5 7.93; 35.0 8.21; 38.5 7.94", "path_RPBE_strain_percent_and_stress_GPa": "0.0 0.0; 1.4 0.29; 3.5 0.74; 7.0 1.56; 10.5 2.42; 14.0 3.3; 17.5 4.19; 21.0 5.03; 24.5 5.76; 28.0 6.3; 30.1 6.43; 31.5 6.4; 32.4 6.27; 33.2 5.93", "at_the_highest_stress_r2SCAN": {"space_group": "Cm (8)", "stresses_xx_yy_zz_yz_xz_xy_GPa_tension_positive": [0.02, -0.02, 0.02, 0.0, 8.44, 0.0], "bonds_in_the_cell_with_their_lengths_unstrained_and_here_ang": ["1 Zn–Se: 2.45 to 2.68", "2 Zn–Se: 2.45 to 2.48", "1 Zn–Se: 2.45 to 2.40"], "structure": {"cell_ang": [[2.247, -1.945, 3.398], [2.247, 1.945, 3.398], [-1.18, 0.0, 3.398]], "atoms_ang": ["Zn -0.100 0.000 0.039", "Se 0.929 0.000 2.509"]}}, "gaps_there_on_HSE06's_mesh_eV": {"HSE06": 1.47, "r2SCAN": 1.0}, "run_times": ["r²SCAN relaxation of the crystal, in VASP (2 atoms): 161 s on 16 vCPUs (AMD EPYC).", "r²SCAN relaxations along the path, in VASP, 4 runs (2 atoms): 1,115 to 1,709 s each on 16 vCPUs (AMD EPYC, Intel Xeon).", "HSE06 single point at the peak, in VASP (2 atoms): 196 s on 32 vCPUs (Intel Xeon).", "r²SCAN single point at the peak, in VASP (2 atoms): 17 s on 16 vCPUs (AMD EPYC).", "r²SCAN phonons and stiffness of the unstrained crystal, in VASP (32 atoms): 2,553 s on 32 vCPUs (AMD EPYC).", "r²SCAN phonons and stiffness of the strained crystal, in VASP, 3 runs (32 atoms): 5,702 to 8,079 s each on 32 vCPUs (AMD EPYC, Intel Xeon).", "PBEsol relaxation of the crystal, in VASP (2 atoms): 54 s on 16 vCPUs (AMD EPYC).", "PBEsol relaxations along the path, in VASP (2 atoms): 1,205 s on 16 vCPUs (AMD EPYC).", "RPBE relaxation of the crystal, in VASP (2 atoms): 46 s on 16 vCPUs (Intel Xeon).", "RPBE relaxations along the path, in VASP, 2 runs (2 atoms): 541 to 1,885 s each on 16 vCPUs (AMD EPYC, Intel Xeon)."]}